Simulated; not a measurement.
{"material": "Fddd TiGe₂(111) on P6₃mc ZnS(10-10) [4H polytype]", "family": "metals on semiconductors and insulators", "design": {"substrate": "ZnS P6_3mc", "film": "TiGe2", "fit": 1}, "method": "One abrupt interface between two stoichiometric slabs in vacuum, at 0 K, with the film strained to the substrate. Indices are on the axes of each space group's standard setting. Each crystal was relaxed beforehand in r²SCAN+rVV10 in VASP. The learned potential PET-MAD ranked its faces and endings, and with D3 chose the arrangement, and but for magnetic metals and some other magnets set the film's thinning and inner displacements and each slab's far face, which DFT holds as they are. r²SCAN+rVV10 in our DFT code (PAW, 480 eV, dipole correction) relaxed up to 6 Å on each side of the interface, and the same atoms of each slab alone, for up to three pairs of endings. The values are those of the pair with the highest work of separation less the cost of its two cuts, which is the potential's less what the bare slabs gain in DFT. Band edges are those of the unstrained bulk crystals in HSE06, plus any spin–orbit shift from r²SCAN in VASP, lined up by the atoms' potentials in each slab's middle, and followed to the interface along any field there.", "check_against_measurements": {"summary": "The barriers were compared with published measurements on 249 pairs, whatever face was measured and with a pair's two barriers related by its measured gap, and were 0.45 eV off for electrons and 0.53 for holes (root mean square), with the largest misses on wide gaps. Their differences between two substrates under one metal beat predicting none, though for electrons only narrowly without the gaps of over 5 eV, but those between two metals on one substrate didn't: they were 0.44 eV off against 0.38, though 70% of those measured at 0.2 eV or more had the right sign. The works were compared with those of 62 pairs, mostly from liquid drops on ceramics or glass and then raised by 28% (the median by which the solid metals' calculated surface energies exceed their liquids' measured surface tensions), and were 0.76 J/m² too high on average, most of all on nitrides, SiC and diamond, and their differences were worse than predicting none (1.04 against 0.54 J/m²). The dipole is unchecked. Where two metals' barriers were calculated to differ by 0.65 eV or more, the measured difference was typically a third of that, so a ranking of metals is the calculation's, and may not hold in real contacts. The 25 electron barriers that were calculated at 0.6 eV or less, with 1.5 eV or more for holes, were 0.5 eV too low on average. About a fifth of the library was added after this comparison: most of its magnets, ordered alloys and semimetals, every crystal of over 24 atoms, and those with Pr, Nd or a noble gas. Eleven electron barriers with those metals, seven of them Cr's, were then 0.77 eV off, or 0.43 without Cr on BN, which was 2.2 eV too low. Three more were stopped unfinished.", "properties": {"electron barrier": {"bar": "missed, with an error in a change of substrate of 0.63 eV, against a bar of 0.40 and 1.31 for predicting no change", "least_change_taken_as_resolved": "0.65 eV"}, "hole barrier": {"bar": "missed, with an error in a change of substrate of 0.80 eV, against a bar of 0.40 and 1.71 for predicting no change", "least_change_taken_as_resolved": "0.8 eV"}}, "failed": {"a barrier's change between two metals on one substrate": "an error of 0.44 eV, against a bar of 0.40 and 0.38 for predicting no change", "work of separation": "an error in a change of 1.04 J/m², against a bar of 0.45 and 0.54 for predicting no change"}}, "known_limit": "Against measurements of liquid metals on crystals with a gap, this method's works of separation did worse than predicting no change. They are those of ideal, clean faces, and can be many times the measured ones, above all on diamond, SiC and nitrides.", "warnings": ["Nothing tests how far the two crystals would react in time, or whether this interface could be grown. Other faces, endings or oxygen contents can give very different values."], "caution": "Some of these results are doubtful; see the notes after them.", "substrate": {"formula": "ZnS", "space_group": "P6_3mc", "lattice_lengths_A": [3.796, 3.796, 12.425], "face": "(10-10)", "cells_in_the_ending": 1, "outer_planes_before_relaxing": "ZnS, Zn₂S₂ at 1.1 Å, ZnS at 2.2 Å", "on_the_relaxed_bare_face": "each element's outermost atom lies at a depth of 0.0 Å for S and 0.7 Å for Zn", "hse06_gap_eV": 3.44, "r2scan_rvv10_gap_without_spin_orbit_coupling_eV": 2.73, "spin_orbit_coupling_included": true, "bare_ionisation_energy_eV": 6.83, "bare_electron_affinity_eV": 3.39}, "film": {"formula": "TiGe2", "space_group": "Fddd", "lattice_lengths_A": [5.016, 8.589, 8.74], "face": "(111)", "cells_in_the_ending": 1, "outer_planes_before_relaxing": "Ge, Ge at 1.0 Å, Ti at 1.3 Å, Ti at 2.3 Å", "on_the_relaxed_bare_face": "each element's outermost atom lies at a depth of 0.0 Å for Ge and 1.1 Å for Ti", "note": "The lattice lengths are the unstrained crystal's, and the bare levels the strained film's.", "bare_work_function_eV": 4.42}, "fit": "4 cells of TiGe₂(111) on 2 of ZnS(10-10), with [2-1-1] along [1-210], in 94.3 Å² and 168 atoms; the film is strained by +1.5% and −4.2% in the plane and +1.1% along its normal", "values": {"electron_barrier_eV": 1.91, "hole_barrier_eV": 1.53, "work_of_separation_J_per_m2": 0.66, "shortest_distance_across_A": 2.31, "interface_dipole_eV": -0.88}, "standard_errors": {}, "definitions": {"electron_barrier_eV": "The substrate's conduction edge less the Fermi level.", "hole_barrier_eV": "The Fermi level less the substrate's valence edge.", "work_of_separation_J_per_m2": "The energy to part the interface into two relaxed slabs, with the film still strained.", "shortest_distance_across_A": "The shortest distance between an atom of the substrate and one of the film.", "interface_dipole_eV": "How far joining raises the film's levels against the substrate's, from where a common vacuum level puts them."}, "search": ["the learned potential PET-MAD, with D3's dispersion, relaxed 32 placings, and has a work of separation of 0.75 J/m² for this one", "ZnS ends, before relaxing and in one cell of its face, in ZnS, Zn₂S₂ at 1.1 Å, ZnS at 2.2 Å", "TiGe₂ ends, before relaxing and in one cell of its face, in Ge, Ge at 1.0 Å, Ti at 1.3 Å, Ti at 2.3 Å", "this ZnS is the 4H polytype, with four planes of anions to a repeat"], "other_endings": [], "bonding": "shortest distance across 2.31 Å (Ge–S, the film's atom first); contacts within 1.17 times their covalent radii and 0.7 Å of both atoms' shortest: Ge–S 2.1 per nm² at 2.31–2.51 Å, Ge–Zn 4.2 per nm² at 2.48–2.60 Å, Ti–S 1.1 per nm² at 2.68 Å, Ti–Zn 1.1 per nm² at 3.03 Å", "structure": {"cell_A": [[7.592, 0.0, 0.0], [0.0, 12.425, 0.0], [0.0, 0.0, 44.8]], "symbols": "Zn S Zn Zn S S Zn S Zn S Zn Zn S S Zn S Zn S Zn Zn S S Zn S Zn S Zn Zn S S Zn S Zn S Zn Zn S S Zn S Zn S Zn Zn S S Zn S Zn S Zn Zn S S Zn S Zn S Zn Zn S S Zn S Zn S Zn Zn S S Zn S Zn S Zn Zn S S Zn S Zn S Zn Zn S S Zn S Zn S Zn Zn S S Zn S Ge Ge Ti Ti Ge Ge Ge Ge Ti Ti Ge Ge Ge Ge Ti Ti Ge Ge Ge Ge Ti Ti Ge Ge Ge Ge Ti Ti Ge Ge Ge Ge Ti Ti Ge Ge Ge Ge Ti Ti Ge Ge Ge Ge Ti Ti Ge Ge Ge Ge Ti Ti Ge Ge Ge Ge Ti Ti Ge Ge Ge Ge Ti Ti Ge Ge Ge Ge Ti Ti Ge Ge", "substrate_atoms": 96, "positions_from_the_learned_potential_A": [[7.59, 2.66, 7.45], [7.59, 0.62, 6.77], [1.89, 12.23, 7.83], [1.89, 6.01, 8.57], [1.9, 9.95, 7.9], [1.9, 3.84, 7.99], [3.79, 9.54, 9.04], [3.79, 7.03, 9.15], [1.9, 2.98, 10.28], [1.9, 0.69, 10.14], [7.59, 12.41, 11.29], [0.0, 6.2, 11.36], [7.59, 10.08, 11.32], [7.59, 3.87, 11.29], [1.9, 9.32, 12.4], [1.9, 6.99, 12.4], [0.0, 3.11, 13.5], [0.0, 0.78, 13.5], [1.9, 12.42, 14.59], [1.9, 6.21, 14.59], [1.9, 10.1, 14.59], [1.9, 3.89, 14.59], [3.8, 9.32, 15.69], [3.8, 6.99, 15.69], [1.9, 3.11, 16.78], [1.9, 0.78, 16.78], [0.0, 12.42, 17.88], [0.0, 6.21, 17.88], [0.0, 10.1, 17.88], [0.0, 3.89, 17.88], [1.9, 9.32, 18.97], [1.9, 6.99, 18.97], [0.0, 3.11, 20.07], [0.0, 0.78, 20.07], [1.9, 0.03, 21.21], [1.94, 6.15, 21.11], [1.9, 10.13, 21.14], [1.9, 3.84, 21.21], [3.77, 9.35, 22.26], [3.79, 7.01, 22.2], [1.81, 3.07, 23.44], [1.83, 0.76, 23.43], [7.49, 0.01, 24.51], [0.19, 6.06, 24.25], [0.03, 10.1, 24.41], [0.01, 3.84, 24.63], [1.9, 9.32, 25.6], [1.92, 6.92, 25.69], [3.8, 2.66, 7.45], [3.79, 0.62, 6.77], [5.69, 12.23, 7.83], [5.69, 6.01, 8.57], [5.69, 9.95, 7.9], [5.69, 3.84, 7.99], [7.59, 9.54, 9.04], [7.59, 7.03, 9.15], [5.69, 2.98, 10.28], [5.69, 0.69, 10.14], [3.79, 12.41, 11.29], [3.8, 6.2, 11.36], [3.8, 10.08, 11.32], [3.8, 3.87, 11.29], [5.69, 9.32, 12.4], [5.69, 6.99, 12.4], [3.8, 3.11, 13.5], [3.8, 0.78, 13.5], [5.69, 12.42, 14.59], [5.69, 6.21, 14.59], [5.69, 10.1, 14.59], [5.69, 3.89, 14.59], [7.59, 9.32, 15.69], [7.59, 6.99, 15.69], [5.69, 3.11, 16.78], [5.69, 0.78, 16.78], [3.8, 12.42, 17.88], [3.8, 6.21, 17.88], [3.8, 10.1, 17.88], [3.8, 3.89, 17.88], [5.69, 9.32, 18.97], [5.69, 6.99, 18.97], [3.8, 3.11, 20.07], [3.8, 0.78, 20.07], [5.69, 12.42, 21.16], [5.72, 6.2, 21.17], [5.69, 10.09, 21.17], [5.7, 3.88, 21.2], [0.01, 9.33, 22.23], [0.08, 6.99, 22.15], [5.75, 3.12, 23.44], [5.64, 0.79, 23.33], [3.77, 0.13, 24.57], [3.66, 6.13, 24.33], [3.74, 10.15, 24.45], [3.77, 3.84, 24.49], [5.7, 9.35, 25.49], [5.74, 7.02, 24.98], [7.21, 3.86, 38.03], [7.03, 1.32, 37.39], [1.73, 2.45, 36.94], [0.93, 5.66, 36.08], [7.06, 3.53, 35.56], [2.45, 3.63, 34.76], [0.99, 1.48, 34.39], [0.18, 4.67, 33.38], [6.31, 2.55, 33.08], [1.64, 2.6, 32.13], [0.16, 0.55, 31.66], [6.88, 3.61, 30.78], [1.62, 4.5, 30.26], [0.84, 1.55, 29.0], [3.19, 2.58, 29.06], [6.0, 2.74, 28.17], [0.71, 3.81, 27.64], [6.73, 0.68, 26.79], [7.21, 10.07, 38.03], [7.03, 7.54, 37.39], [1.73, 8.67, 36.94], [0.93, 11.87, 36.08], [7.06, 9.74, 35.56], [2.45, 9.84, 34.76], [0.99, 7.7, 34.39], [0.18, 10.88, 33.38], [6.31, 8.76, 33.08], [1.65, 8.78, 32.12], [0.16, 6.71, 31.72], [6.97, 9.82, 30.86], [1.68, 10.84, 30.47], [0.9, 7.8, 29.35], [3.2, 8.86, 29.28], [6.14, 9.02, 28.44], [0.96, 9.96, 27.88], [6.9, 7.07, 26.97], [3.41, 0.76, 38.03], [3.24, 10.64, 37.39], [5.52, 11.77, 36.94], [4.73, 2.55, 36.08], [3.26, 0.42, 35.56], [6.24, 0.52, 34.76], [4.79, 10.8, 34.39], [3.98, 1.56, 33.38], [2.51, 11.87, 33.08], [5.44, 11.93, 32.13], [3.96, 9.84, 31.84], [3.07, 0.61, 30.78], [5.44, 1.42, 30.3], [4.66, 10.97, 29.67], [7.08, 11.83, 29.21], [2.52, 11.96, 28.28], [4.08, 1.22, 26.88], [5.11, 11.19, 27.28], [3.41, 6.97, 38.03], [3.24, 4.43, 37.39], [5.52, 5.56, 36.94], [4.73, 8.76, 36.08], [3.26, 6.64, 35.56], [6.24, 6.73, 34.76], [4.79, 4.59, 34.39], [3.98, 7.77, 33.38], [2.51, 5.65, 33.08], [5.42, 5.68, 32.12], [3.93, 3.63, 31.76], [3.04, 6.72, 30.78], [5.42, 7.73, 30.54], [4.64, 4.7, 29.52], [6.95, 5.73, 29.17], [2.32, 5.76, 28.05], [4.56, 6.98, 28.03], [4.22, 4.22, 26.92]], "relaxed_positions_A": [[7.59, 2.66, 7.45], [7.59, 0.62, 6.77], [1.89, 12.23, 7.83], [1.89, 6.01, 8.57], [1.9, 9.95, 7.9], [1.9, 3.84, 7.99], [3.79, 9.54, 9.04], [3.79, 7.03, 9.15], [1.9, 2.98, 10.28], [1.9, 0.69, 10.14], [7.59, 12.41, 11.29], [0.0, 6.2, 11.36], [7.59, 10.08, 11.32], [7.59, 3.87, 11.29], [1.9, 9.32, 12.4], [1.9, 6.99, 12.4], [0.0, 3.11, 13.5], [0.0, 0.78, 13.5], [1.9, 12.42, 14.59], [1.9, 6.21, 14.59], [1.9, 10.1, 14.59], [1.9, 3.89, 14.59], [3.8, 9.32, 15.69], [3.8, 6.99, 15.69], [1.9, 3.11, 16.78], [1.9, 0.78, 16.78], [0.0, 12.42, 17.88], [0.0, 6.21, 17.88], [0.0, 10.1, 17.88], [0.0, 3.89, 17.88], [1.9, 9.32, 18.97], [1.9, 6.99, 18.97], [0.0, 3.11, 20.07], [0.0, 0.78, 20.07], [1.9, 0.04, 21.2], [1.96, 6.16, 21.1], [1.9, 10.14, 21.14], [1.91, 3.85, 21.2], [3.77, 9.37, 22.26], [3.81, 7.03, 22.19], [1.83, 3.11, 23.44], [1.84, 0.79, 23.42], [7.51, 0.04, 24.51], [0.22, 6.06, 24.21], [0.02, 10.12, 24.41], [0.02, 3.85, 24.62], [1.88, 9.3, 25.6], [1.94, 6.91, 25.66], [3.8, 2.66, 7.45], [3.79, 0.62, 6.77], [5.69, 12.23, 7.83], [5.69, 6.01, 8.57], [5.69, 9.95, 7.9], [5.69, 3.84, 7.99], [7.59, 9.54, 9.04], [7.59, 7.03, 9.15], [5.69, 2.98, 10.28], [5.69, 0.69, 10.14], [3.79, 12.41, 11.29], [3.8, 6.2, 11.36], [3.8, 10.08, 11.32], [3.8, 3.87, 11.29], [5.69, 9.32, 12.4], [5.69, 6.99, 12.4], [3.8, 3.11, 13.5], [3.8, 0.78, 13.5], [5.69, 12.42, 14.59], [5.69, 6.21, 14.59], [5.69, 10.1, 14.59], [5.69, 3.89, 14.59], [7.59, 9.32, 15.69], [7.59, 6.99, 15.69], [5.69, 3.11, 16.78], [5.69, 0.78, 16.78], [3.8, 12.42, 17.88], [3.8, 6.21, 17.88], [3.8, 10.1, 17.88], [3.8, 3.89, 17.88], [5.69, 9.32, 18.97], [5.69, 6.99, 18.97], [3.8, 3.11, 20.07], [3.8, 0.78, 20.07], [5.69, 12.43, 21.16], [5.73, 6.2, 21.16], [5.69, 10.1, 21.17], [5.7, 3.88, 21.19], [0.02, 9.34, 22.23], [0.09, 7.01, 22.13], [5.77, 3.14, 23.43], [5.64, 0.8, 23.34], [3.75, 0.15, 24.58], [3.71, 6.16, 24.31], [3.72, 10.16, 24.46], [3.81, 3.88, 24.51], [5.68, 9.37, 25.47], [5.8, 7.04, 24.99], [7.15, 3.81, 38.08], [6.97, 1.27, 37.44], [1.67, 2.4, 36.99], [0.87, 5.6, 36.13], [7.0, 3.48, 35.61], [2.39, 3.58, 34.8], [0.93, 1.43, 34.43], [0.12, 4.62, 33.42], [6.24, 2.5, 33.12], [1.58, 2.59, 32.16], [0.13, 0.51, 31.72], [6.87, 3.58, 30.82], [1.59, 4.54, 30.34], [0.84, 1.5, 29.07], [3.16, 2.58, 29.09], [5.98, 2.7, 28.2], [0.74, 3.73, 27.75], [6.83, 0.7, 26.8], [7.15, 10.02, 38.08], [6.97, 7.48, 37.44], [1.67, 8.62, 36.99], [0.87, 11.82, 36.13], [7.0, 9.69, 35.61], [2.39, 9.79, 34.8], [0.93, 7.64, 34.43], [0.12, 10.83, 33.42], [6.24, 8.71, 33.12], [1.59, 8.76, 32.15], [0.13, 6.67, 31.76], [6.89, 9.81, 30.89], [1.62, 10.8, 30.51], [0.85, 7.79, 29.37], [3.15, 8.8, 29.32], [6.1, 8.99, 28.45], [0.91, 9.95, 27.89], [6.9, 7.06, 27.02], [3.35, 0.71, 38.08], [3.17, 10.59, 37.44], [5.46, 11.72, 36.99], [4.66, 2.5, 36.13], [3.2, 0.37, 35.61], [6.18, 0.47, 34.8], [4.73, 10.75, 34.43], [3.92, 1.51, 33.42], [2.45, 11.82, 33.12], [5.39, 11.9, 32.14], [3.92, 9.8, 31.85], [3.03, 0.57, 30.81], [5.41, 1.44, 30.36], [4.58, 10.93, 29.63], [7.05, 11.82, 29.24], [2.5, 11.92, 28.32], [4.12, 1.12, 26.91], [5.26, 11.2, 27.28], [3.35, 6.92, 38.08], [3.17, 4.38, 37.44], [5.46, 5.51, 36.99], [4.66, 8.71, 36.13], [3.2, 6.59, 35.61], [6.18, 6.68, 34.8], [4.73, 4.54, 34.43], [3.92, 7.72, 33.42], [2.45, 5.6, 33.12], [5.37, 5.65, 32.15], [3.9, 3.58, 31.81], [3.02, 6.71, 30.86], [5.39, 7.68, 30.55], [4.61, 4.69, 29.59], [6.91, 5.7, 29.23], [2.23, 5.77, 28.07], [4.54, 6.9, 28.03], [4.28, 4.25, 26.95]], "largest_force_eV_per_A": 0.071}, "notes_on_the_results": {"warnings": ["The joined cell has rearranged, moving an atom of Ge in TiGe₂ by 2.0 Å, and another search could end elsewhere."]}, "run_times": ["structure search with the learned potential PET-MAD and D3 (168 atoms): 235 s on 16 vCPUs (AMD EPYC).", "r²SCAN+rVV10 potentials and edges of a bulk crystal in our DFT code (8 atoms): 7 s on 16 vCPUs (AMD EPYC).", "HSE06 band edges of a bulk crystal in our DFT code (8 atoms): 20 s on 16 vCPUs (Intel Xeon).", "r²SCAN+rVV10 relaxation of a slab in our DFT code, 3 runs (72 to 168 atoms): 59 to 366 s each on 16 vCPUs (AMD EPYC, Intel Xeon).", "r²SCAN+rVV10 single point of a slab in our DFT code (168 atoms): 360 s on 60 vCPUs (AMD EPYC).", "r²SCAN+rVV10 single point of a slab in our DFT code, 2 runs (72 to 96 atoms): 65 to 72 s each on 16 vCPUs (AMD EPYC)."]}